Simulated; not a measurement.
{"material": "P-4m2 Ga₂AsP(100) [zincblende (110)] on Fm-3m K₂SiF₆(110)", "family": "junctions of semiconductors and insulators", "design": {"substrate": "K2SiF6", "film": "Ga2AsP", "fit": 1}, "method": "One abrupt interface between two stoichiometric slabs in vacuum, at 0 K, with the film strained to the substrate. Indices are on the axes of each space group's standard setting. Each crystal was relaxed beforehand in r²SCAN+rVV10 in VASP. The learned potential PET-MAD ranked its faces and endings, and with D3 chose the arrangement, and but for magnetic metals and some other magnets set the film's thinning and inner displacements and each slab's far face, which DFT holds as they are. r²SCAN+rVV10 in our DFT code (PAW, 480 eV, dipole correction) relaxed up to 6 Å on each side of the interface, and the same atoms of each slab alone, for up to three pairs of endings. The values are those of the pair with the highest work of separation less the cost of its two cuts, which is the potential's less what the bare slabs gain in DFT. Band edges are those of the unstrained bulk crystals in HSE06, plus any spin–orbit shift from r²SCAN in VASP, lined up by the atoms' potentials in each slab's middle, and followed to the interface along any field there.", "check_against_measurements": {"summary": "The valence offsets were compared with published measurements on 103 pairs, whatever face was measured, and the conduction offsets on 40, many of them derived from measured gaps. They were 0.91 and 0.93 eV off (root mean square). Half of the valence offsets were within 0.38 eV, but 19 missed by over 1 eV, and the worst by 3.9 eV. Sorted afterwards, those with a face that is said to be made neutral by a partly filled plane, or with a warning of a field, did no better than predicting no change, and those with a gap of over 6 eV were about 1.2 eV off. The work and the dipole are unchecked. About a fifth of the library was added after this comparison: most of its magnets, ordered alloys and semimetals, every crystal of over 24 atoms, and those with Pr, Nd or a noble gas.", "properties": {"valence offset": {"bar": "missed, with a mean error in a change of 0.92 eV, against a bar of 0.35 and 1.76 for predicting no change", "least_change_taken_as_resolved": "0.95 eV"}, "conduction offset": {"bar": "missed, with a mean error in a change of 0.70 eV, against a bar of 0.35 and 1.42 for predicting no change", "least_change_taken_as_resolved": "0.95 eV"}}}, "known_limit": "Our DFT code often warns that a k-mesh, which is shifted off Γ, lacks the crystal's symmetry. For 107 bulk crystals with that warning, the HSE06 gaps were within 0.1 eV of VASP's. Its effect on the slabs is untested.", "warnings": ["Under this face, Ga₂AsP's ordered cell has planes with unlike shares of As and P, where a random alloy's are alike. So its bare levels and the values belong to this ordering and ending, and needn't be the alloy's.", "Ga₂AsP is a small ordered cell, which stands for a crystal whose mixed atoms are usually disordered. Its gap and band edges may differ from a random one's by a few tenths of an eV.", "Nothing tests how far the two crystals would react in time, or whether this interface could be grown. Other faces, endings or oxygen contents can give very different values."], "substrate": {"formula": "K2SiF6", "space_group": "Fm-3m", "lattice_lengths_A": [7.905, 7.905, 7.905], "face": "(110)", "cells_in_the_ending": 1, "outer_planes_before_relaxing": "F₂, K₂SiF₂ at 1.2 Å, F₂ at 2.4 Å, F₂ at 2.8 Å", "on_the_relaxed_bare_face": "each element's outermost atom lies at a depth of 0.0 Å for F, 1.1 Å for Si and 1.2 Å for K", "hse06_gap_eV": 10.2, "r2scan_rvv10_gap_without_spin_orbit_coupling_eV": 8.76, "spin_orbit_coupling_included": false, "bare_ionisation_energy_eV": 10.39, "bare_electron_affinity_eV": 0.18}, "film": {"formula": "Ga2AsP", "space_group": "P-4m2", "lattice_lengths_A": [3.912, 3.912, 5.561], "face": "(100)", "cells_in_the_ending": 1, "outer_planes_before_relaxing": "GaP, GaAs at 2.0 Å", "on_the_relaxed_bare_face": "each element's outermost atom lies at a depth of 0.0 Å for P, 0.5 Å for Ga and 2.1 Å for As", "note": "The lattice lengths are the unstrained crystal's, and the bare levels the strained film's.", "hse06_gap_eV": 1.76, "r2scan_rvv10_gap_without_spin_orbit_coupling_eV": 1.45, "spin_orbit_coupling_included": true, "bare_ionisation_energy_eV": 5.42, "bare_electron_affinity_eV": 3.66}, "fit": "2 cells of Ga₂AsP(100) on 1 of K₂SiF₆(110), with [001] along [1-10], in 44.2 Å² and 111 atoms; the film is strained by +1.0% and +0.5% in the plane and −0.2% along its normal", "values": {"valence_offset_eV": 6.0, "conduction_offset_eV": -2.44, "work_of_separation_J_per_m2": 0.32, "shortest_distance_across_A": 2.17, "interface_dipole_eV": 1.03, "alignment": "straddling (type I), with the lower conduction edge in Ga₂AsP and the higher valence edge in Ga₂AsP"}, "standard_errors": {}, "definitions": {"valence_offset_eV": "The film's valence edge less the substrate's.", "conduction_offset_eV": "The film's conduction edge less the substrate's.", "work_of_separation_J_per_m2": "The energy to part the interface into two relaxed slabs, with the film still strained.", "shortest_distance_across_A": "The shortest distance between an atom of the substrate and one of the film.", "interface_dipole_eV": "How far joining raises the film's levels against the substrate's, from where a common vacuum level puts them."}, "search": ["the learned potential PET-MAD, with D3's dispersion, relaxed 32 placings of 2 pairs of endings, and has a work of separation of 0.37 J/m² for this one", "K₂SiF₆ ends, before relaxing and in one cell of its face, in F₂, K₂SiF₂ at 1.2 Å, F₂ at 2.4 Å, F₂ at 2.8 Å", "Ga₂AsP ends, before relaxing and in one cell of its face, in GaP, GaAs at 2.0 Å", "Ga₂AsP's indices are on its ordered cell's axes, and its (100) is the (110) face of its parent zincblende"], "other_endings": ["in the same DFT with Ga₂AsP ending in GaAs, GaP at 2.0 Å, which ranks 0.07 J/m² behind: valence offset +5.52 eV, conduction offset −2.92 eV, dipole +0.55 eV and work of separation 0.25 J/m², with a bare ionisation energy of 5.42 eV for Ga₂AsP and Ga–F nearest across (its joined cell's furthest atom, of Ga, moved 0.65 Å)"], "bonding": "shortest distance across 2.17 Å (Ga–F, the film's atom first); contacts within 1.17 times their covalent radii and 0.7 Å of both atoms' shortest: P–K 4.5 per nm² at 3.36 Å", "structure": {"cell_A": [[5.589, 0.0, 0.0], [0.0, 7.905, 0.0], [0.0, 0.0, 57.6]], "symbols": "F F K K Si F F F F F F K K Si F F F F F F K K Si F F F F F F K K Si F F F F F F K K Si F F F F F F K K Si F F F F F F K K Si F F F F Ga As Ga P Ga As Ga P Ga As Ga P Ga As Ga P Ga As Ga P Ga As Ga P Ga As Ga P Ga As Ga P Ga As Ga P Ga As Ga P Ga As Ga P Ga As Ga P", "substrate_atoms": 63, "positions_from_the_learned_potential_A": [[4.36, 0.01, 7.27], [1.22, 0.01, 7.27], [2.79, 1.87, 8.48], [2.79, 6.04, 8.47], [5.59, 0.0, 8.41], [5.59, 6.21, 8.46], [5.58, 1.7, 8.46], [1.19, 0.0, 9.65], [4.4, 0.0, 9.65], [1.6, 3.95, 10.0], [3.98, 3.95, 10.0], [5.59, 5.96, 11.25], [5.59, 1.95, 11.25], [2.79, 3.95, 11.21], [2.79, 2.26, 11.21], [2.79, 5.65, 11.22], [3.99, 3.95, 12.41], [1.59, 3.95, 12.41], [4.39, 0.0, 12.89], [1.2, 0.0, 12.89], [2.79, 1.98, 14.09], [2.79, 5.93, 14.09], [0.0, 0.0, 14.09], [5.59, 6.21, 14.09], [5.59, 1.7, 14.09], [1.2, 0.0, 15.29], [4.39, 0.0, 15.29], [1.59, 3.95, 15.68], [4.0, 3.95, 15.68], [0.0, 5.93, 16.88], [5.59, 1.98, 16.88], [2.79, 3.95, 16.88], [2.79, 2.25, 16.88], [2.79, 5.65, 16.88], [4.0, 3.95, 18.08], [1.59, 3.95, 18.08], [4.39, 0.0, 18.48], [1.2, 0.0, 18.48], [2.79, 1.98, 19.68], [2.79, 5.93, 19.68], [0.0, 0.0, 19.68], [0.0, 6.21, 19.68], [0.0, 1.7, 19.68], [1.2, 0.0, 20.88], [4.39, 0.0, 20.88], [1.6, 3.95, 21.4], [3.99, 3.95, 21.38], [5.58, 5.92, 22.47], [5.59, 1.98, 22.47], [2.81, 3.95, 22.58], [2.81, 2.26, 22.59], [2.81, 5.64, 22.6], [4.02, 3.95, 23.79], [1.63, 3.95, 23.81], [4.2, 0.0, 24.55], [0.94, 7.9, 23.89], [2.86, 2.07, 25.43], [2.86, 5.84, 25.43], [0.09, 0.0, 25.35], [0.05, 6.22, 25.37], [0.05, 1.68, 25.36], [1.54, 0.0, 26.18], [4.84, 0.0, 26.91], [3.11, 2.0, 49.61], [4.29, 0.02, 50.33], [5.58, 0.03, 48.23], [1.33, 2.0, 48.09], [2.72, 2.0, 46.14], [4.17, 0.02, 46.19], [5.59, 0.03, 44.22], [1.34, 2.0, 44.22], [2.7, 1.98, 42.27], [4.13, 0.0, 42.27], [5.59, 0.03, 40.32], [1.34, 2.0, 40.31], [2.7, 1.98, 38.36], [4.13, 0.0, 38.36], [5.59, 0.03, 36.41], [1.34, 2.0, 36.41], [2.7, 1.98, 34.46], [4.13, 0.0, 34.46], [5.58, 0.01, 32.48], [1.35, 1.98, 32.52], [2.69, 1.97, 30.54], [4.15, 0.01, 30.5], [0.26, 0.01, 28.73], [1.48, 2.03, 28.53], [3.11, 5.95, 49.61], [4.29, 3.98, 50.33], [5.58, 3.98, 48.23], [1.33, 5.96, 48.09], [2.72, 5.95, 46.14], [4.17, 3.98, 46.19], [5.59, 3.98, 44.22], [1.34, 5.95, 44.22], [2.7, 5.93, 42.27], [4.13, 3.96, 42.27], [5.59, 3.98, 40.32], [1.34, 5.95, 40.31], [2.7, 5.93, 38.36], [4.13, 3.96, 38.36], [5.59, 3.98, 36.41], [1.34, 5.95, 36.41], [2.7, 5.93, 34.46], [4.13, 3.96, 34.46], [0.01, 3.96, 32.52], [1.35, 5.95, 32.52], [2.69, 5.97, 30.54], [4.1, 3.97, 30.59], [0.34, 3.97, 29.06], [1.49, 5.9, 28.53]], "relaxed_positions_A": [[4.36, 0.01, 7.27], [1.22, 0.01, 7.27], [2.79, 1.87, 8.48], [2.79, 6.04, 8.47], [5.59, 0.0, 8.41], [5.59, 6.21, 8.46], [5.58, 1.7, 8.46], [1.19, 0.0, 9.65], [4.4, 0.0, 9.65], [1.6, 3.95, 10.0], [3.98, 3.95, 10.0], [5.59, 5.96, 11.25], [5.59, 1.95, 11.25], [2.79, 3.95, 11.21], [2.79, 2.26, 11.21], [2.79, 5.65, 11.22], [3.99, 3.95, 12.41], [1.59, 3.95, 12.41], [4.39, 0.0, 12.89], [1.2, 0.0, 12.89], [2.79, 1.98, 14.09], [2.79, 5.93, 14.09], [0.0, 0.0, 14.09], [5.59, 6.21, 14.09], [5.59, 1.7, 14.09], [1.2, 0.0, 15.29], [4.39, 0.0, 15.29], [1.59, 3.95, 15.68], [4.0, 3.95, 15.68], [0.0, 5.93, 16.88], [5.59, 1.98, 16.88], [2.79, 3.95, 16.88], [2.79, 2.25, 16.88], [2.79, 5.65, 16.88], [4.0, 3.95, 18.08], [1.59, 3.95, 18.08], [4.39, 0.0, 18.48], [1.2, 0.0, 18.48], [2.79, 1.98, 19.68], [2.79, 5.93, 19.68], [0.0, 0.0, 19.68], [0.0, 6.21, 19.68], [0.0, 1.7, 19.68], [1.2, 0.0, 20.88], [4.39, 0.0, 20.88], [1.59, 3.95, 21.35], [3.98, 3.95, 21.33], [5.58, 5.91, 22.49], [5.58, 1.99, 22.49], [2.8, 3.95, 22.54], [2.8, 2.26, 22.54], [2.8, 5.64, 22.54], [4.01, 3.95, 23.73], [1.62, 3.95, 23.76], [4.21, 0.0, 24.46], [0.96, 7.91, 23.85], [2.88, 2.06, 25.43], [2.88, 5.85, 25.42], [0.1, 0.0, 25.3], [0.06, 6.22, 25.3], [0.06, 1.69, 25.29], [1.55, 0.0, 26.13], [4.83, 0.01, 26.82], [3.12, 2.0, 49.58], [4.3, 0.03, 50.3], [5.59, 0.03, 48.2], [1.34, 2.01, 48.06], [2.73, 2.0, 46.11], [4.18, 0.03, 46.16], [5.6, 0.03, 44.19], [1.35, 2.0, 44.19], [2.71, 1.98, 42.24], [4.14, 0.01, 42.24], [5.6, 0.03, 40.29], [1.35, 2.0, 40.28], [2.71, 1.98, 38.33], [4.14, 0.01, 38.33], [5.6, 0.03, 36.38], [1.35, 2.0, 36.38], [2.71, 1.98, 34.43], [4.14, 0.01, 34.43], [5.59, 0.01, 32.46], [1.36, 1.98, 32.49], [2.69, 1.97, 30.51], [4.15, 0.01, 30.47], [0.28, 0.01, 28.73], [1.49, 2.02, 28.48], [3.12, 5.96, 49.58], [4.3, 3.98, 50.3], [5.59, 3.98, 48.2], [1.34, 5.96, 48.06], [2.73, 5.96, 46.11], [4.18, 3.98, 46.16], [5.6, 3.98, 44.19], [1.35, 5.95, 44.19], [2.71, 5.93, 42.24], [4.14, 3.96, 42.24], [5.6, 3.98, 40.29], [1.35, 5.95, 40.28], [2.71, 5.93, 38.33], [4.14, 3.96, 38.33], [5.6, 3.98, 36.38], [1.35, 5.95, 36.38], [2.71, 5.93, 34.43], [4.14, 3.96, 34.43], [0.03, 3.96, 32.5], [1.36, 5.95, 32.49], [2.69, 5.95, 30.51], [4.11, 3.96, 30.56], [0.35, 3.96, 29.03], [1.49, 5.9, 28.49]], "largest_force_eV_per_A": 0.061}, "run_times": ["structure search with the learned potential PET-MAD and D3 (111 atoms): 352 s on 16 vCPUs (AMD EPYC).", "r²SCAN+rVV10 potentials and edges of a bulk crystal in our DFT code, 2 runs (4 to 9 atoms): 5 to 7 s each on 16 vCPUs (AMD EPYC, Intel Xeon).", "HSE06 band edges of a bulk crystal in our DFT code, 2 runs (4 to 9 atoms): 6 to 10 s each on 16 vCPUs (AMD EPYC).", "r²SCAN+rVV10 relaxation of a slab in our DFT code, 5 runs (48 to 111 atoms): 35 to 364 s each on 16 vCPUs (AMD EPYC, Intel Xeon).", "r²SCAN+rVV10 single point of a slab in our DFT code, 5 runs (48 to 111 atoms): 30 to 114 s each on 16 vCPUs (AMD EPYC, Intel Xeon)."]}